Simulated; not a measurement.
{"material": "amorphous Mg₅₀Si₅₀ oxynitride with 12% N", "family": "silicate, aluminate and oxynitride glasses", "design": {"Al": 0, "Mg": 50, "Sr": 0, "La": 0, "Y": 0, "Sc": 0, "Ta": 0, "Ti": 0, "nitrogen": 12}, "nominal_atomic_percent": {"Mg": 20.7, "Si": 20.7, "O": 51.56, "N": 7.03}, "method": "One small cell of this glass, which a learned potential quenched from the melt. r²SCAN in the DFT code relaxed the atoms without spin, in a cell whose volume the potential had set, and HSE06 was run on the result. A gap lies between a cell's highest filled and lowest empty levels at Γ, so tail and defect states count. The formation energy is from the elements' crystals and O₂ and N₂ molecules, with no correction. The quench is many orders of magnitude faster than any real melt's, and the glass has no hydrogen or pores, so a deposited film may be denser or lighter. This composition may crystallise, unmix or lose nitrogen when it is really melted.", "check_against_measurements": "None of these values has been checked against measurements.", "atoms_in_the_cell": {"Mg": 17, "N": 6, "O": 42, "Si": 17}, "shows_crystalline_order": false, "formation_energy_ev_per_atom": -2.679, "r2scan_gap_ev": 4.073, "hse06_gap_ev": 5.022, "relaxation": {"converged": true, "steps": 6, "energy_change_ev": -0.107, "largest_force_left_ev_per_angstrom": 0.049}, "structure_from_the_learned_potential": {"cubic_cell_side_angstrom": 10.02, "positions_angstrom": {"Mg": [[1.056, 7.758, 9.332], [2.322, 10.006, 3.485], [8.748, 4.573, 5.503], [8.831, 9.972, 4.669], [1.566, 4.913, 4.154], [5.478, 4.112, 3.054], [5.184, 8.744, 9.104], [3.514, 2.779, 5.414], [0.026, 1.543, 1.607], [6.518, 6.371, 0.417], [5.018, 1.935, 1.038], [9.431, 7.408, 7.329], [0.434, 5.207, 0.863], [6.718, 9.267, 1.433], [6.944, 6.72, 3.195], [0.93, 9.885, 7.168], [1.635, 2.871, 8.455]], "N": [[9.69, 3.673, 7.767], [0.94, 6.611, 5.025], [3.649, 7.282, 5.779], [9.916, 1.322, 6.16], [9.029, 9.826, 0.976], [4.154, 0.922, 9.53]], "O": [[3.424, 6.193, 0.874], [9.542, 8.376, 3.256], [2.16, 1.836, 4.439], [3.249, 4.67, 5.117], [4.272, 9.495, 7.389], [9.858, 6.089, 8.907], [6.792, 8.717, 3.473], [3.094, 8.354, 2.705], [7.824, 7.458, 1.436], [8.96, 8.3, 5.691], [6.916, 4.964, 1.917], [7.955, 5.849, 7.189], [6.161, 7.914, 6.338], [8.447, 6.087, 4.269], [4.674, 9.698, 4.857], [5.938, 6.877, 8.668], [5.28, 5.884, 3.911], [1.782, 4.771, 2.277], [7.661, 4.702, 9.542], [6.957, 0.847, 4.857], [4.187, 3.677, 1.632], [9.848, 1.209, 3.522], [0.421, 7.275, 1.084], [3.142, 2.15, 7.246], [1.445, 7.846, 7.39], [0.204, 3.629, 4.699], [5.427, 2.922, 4.729], [7.712, 2.919, 6.273], [6.91, 9.514, 9.449], [6.829, 2.523, 1.015], [8.508, 1.332, 8.504], [2.038, 0.859, 1.503], [5.461, 5.384, 6.459], [5.633, 1.637, 7.094], [9.462, 8.933, 8.498], [2.794, 8.667, 0.062], [1.505, 0.803, 8.925], [1.835, 9.252, 5.331], [5.481, 0.651, 2.468], [2.115, 4.133, 9.87], [9.299, 3.575, 1.232], [5.18, 7.98, 0.972]], "Si": [[1.964, 7.705, 5.818], [3.583, 7.772, 1.331], [4.674, 8.591, 6.055], [6.361, 6.498, 7.188], [2.951, 4.62, 1.162], [6.383, 2.128, 5.741], [8.474, 9.926, 9.354], [9.514, 7.296, 4.522], [2.598, 0.382, 0.055], [4.26, 1.139, 7.854], [0.563, 2.04, 4.729], [8.845, 4.948, 8.417], [7.708, 3.828, 0.99], [8.988, 2.232, 7.236], [9.268, 8.245, 1.618], [5.921, 9.995, 3.841], [4.381, 5.805, 5.255]]}}, "structure_relaxed_by_dft": {"cubic_cell_side_angstrom": 10.02, "positions_angstrom": {"Mg": [[1.072, 7.773, 9.336], [2.377, 9.952, 3.49], [8.874, 4.615, 5.548], [8.804, 9.967, 4.643], [1.566, 4.953, 4.152], [5.461, 4.134, 3.057], [5.163, 8.772, 9.132], [3.496, 2.768, 5.39], [0.031, 1.521, 1.628], [6.53, 6.39, 0.405], [5.014, 1.955, 1.045], [9.463, 7.413, 7.306], [0.426, 5.22, 0.87], [6.754, 9.286, 1.428], [6.933, 6.742, 3.199], [0.962, 9.896, 7.158], [1.649, 2.875, 8.451]], "N": [[9.685, 3.688, 7.733], [0.868, 6.575, 5.133], [3.632, 7.265, 5.783], [9.931, 1.32, 6.163], [9.015, 9.832, 0.973], [4.16, 0.913, 9.533]], "O": [[3.438, 6.181, 0.872], [9.563, 8.36, 3.26], [2.163, 1.792, 4.417], [3.247, 4.661, 5.104], [4.266, 9.49, 7.382], [9.868, 6.083, 8.905], [6.823, 8.744, 3.468], [3.086, 8.298, 2.707], [7.843, 7.458, 1.44], [8.95, 8.33, 5.688], [6.894, 4.958, 1.903], [7.955, 5.88, 7.192], [6.136, 7.897, 6.315], [8.423, 6.092, 4.283], [4.663, 9.685, 4.84], [5.914, 6.888, 8.661], [5.269, 5.897, 3.914], [1.774, 4.81, 2.282], [7.652, 4.724, 9.533], [6.946, 0.857, 4.848], [4.168, 3.677, 1.655], [9.809, 1.228, 3.531], [0.439, 7.278, 1.08], [3.139, 2.125, 7.221], [1.47, 7.88, 7.412], [0.259, 3.621, 4.698], [5.408, 2.922, 4.739], [7.713, 2.917, 6.255], [6.908, 9.515, 9.439], [6.829, 2.517, 0.965], [8.517, 1.347, 8.513], [2.057, 0.832, 1.51], [5.458, 5.367, 6.463], [5.643, 1.631, 7.102], [9.454, 8.925, 8.498], [2.809, 8.662, 0.057], [1.518, 0.797, 8.929], [1.819, 9.219, 5.315], [5.464, 0.657, 2.475], [2.1, 4.12, 9.889], [9.285, 3.584, 1.208], [5.189, 7.994, 0.991]], "Si": [[1.948, 7.686, 5.839], [3.595, 7.753, 1.332], [4.656, 8.585, 6.047], [6.35, 6.5, 7.186], [2.935, 4.618, 1.175], [6.378, 2.129, 5.744], [8.47, 9.918, 9.344], [9.49, 7.303, 4.542], [2.6, 0.368, 0.057], [4.262, 1.137, 7.855], [0.573, 2.028, 4.717], [8.841, 4.957, 8.418], [7.696, 3.824, 0.973], [8.987, 2.227, 7.225], [9.285, 8.248, 1.616], [5.916, 9.996, 3.839], [4.377, 5.795, 5.265]]}}, "run_times": ["a learned potential's quench at 7 K/ps in LAMMPS, 4 melts to a run, 4 runs (401 atoms): 3,483 to 4,405 s each on 4 vCPUs (AMD EPYC, Intel Xeon).", "a learned potential's quench of 6 small cells in LAMMPS (82 atoms): 287 s on 4 vCPUs (AMD EPYC).", "r²SCAN relaxation, 6 runs (82 atoms): 17 to 128 s each on 16 vCPUs (AMD EPYC, Intel Xeon).", "r²SCAN single point, 6 runs (82 atoms): 5 to 15 s each on 16 vCPUs (AMD EPYC, Intel Xeon).", "HSE06 single point, 6 runs (82 atoms): 13 to 41 s each on 16 vCPUs (AMD EPYC, Intel Xeon)."]}